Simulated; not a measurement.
{"formula": "AtI", "space_group": "Cmcm", "property": "band gap", "method": {"name": "HSE06, without phonons or spin–orbit coupling, but for the values that name the coupling", "program": "dft", "known_error": "We have no test against measurement on compounds of Po or At, and in our tests on 56 of Tl, Pb or Bi, HSE06 without spin–orbit coupling missed the measured gap by 0.5 eV on average, and was usually too wide."}, "notes": ["HSE06's band edges were sought on its k-mesh, at points where the ground state's bands lie at or near their edges, and where its own levels pointed to a narrower gap. So a place that symmetry doesn't fix is usually taken from those bands, and is only rough.", "The change that spin–orbit coupling makes to the gap is from HSE06 made self-consistent with it.", "In our tests on 16 gaps under 4 eV, HSE06 with the coupling was 0.2 eV narrower than measured on average, and it can be 1 eV narrower in an ionic crystal.", "Coordinates of k are in the reciprocal axes of the conventional cell.", "The remaining notes are on the crystal's structure and ground state.", "Nearly all the compounds of At from which the hull is built are copies of like elements' compounds, so a missing competing phase is likelier than usual.", "Spin–orbit coupling, left out unless a result names it, is strong in At. In our r²SCAN tests it raised four astatides' formation energies by 0.2 eV per At atom, lowered KAtF₄'s by as much, and narrowed the astatides' gaps by up to 0.9 eV."], "structure": {"cell": {"a": 7.255, "b": 5.055, "c": 9.56}, "sites": [["At", "4a", 0, 0, 0], ["I", "4c", 0, 0.3577, 0.25]], "relaxed_in": "r²SCAN+rVV10", "starting_structure": "a guess, made by putting other elements into another crystal's structure, with its cell estimated from like compounds, by learned potentials and a fit to DFT's volumes"}, "values": {"band_gap_eV": 1.75, "gap_type": "indirect", "valence_top_at": "near k = (0.49, 0.49, 0.48)", "conduction_bottom_at": "near k = (1, 0, 0.39)", "least_direct_gap_eV": 2.08, "least_direct_gap_at": "near k = (1, 0.17, 0)", "band_gap_with_spin_orbit_eV": 1.39, "least_direct_gap_with_spin_orbit_eV": 1.94}, "ground_state": {"method": "r²SCAN+rVV10", "program": "dft", "energy_above_hull_meV_per_atom": 0, "band_gap_eV": 1.26, "band_gap_with_spin_orbit_eV": 0.89, "magnetic_order": "none"}, "notes_on_the_results": {"notes": ["The remaining notes are on the crystal's structure and ground state.", "Rough estimates put some other structures of this formula higher. They rest partly on a stored DFT result in the DFT code's r²SCAN, shifted by a fit to the scale of the DFT code's r²SCAN+rVV10, and partly on a structure that a learned potential relaxed, and DFT didn't."]}, "run_times": {"this_property": ["HSE06 single point with band energies, 2 runs (4 atoms): 11 s (32 k-points, bands at 5 k-points) and 21 s (108 k-points, bands at 11 k-points) on 16 vCPUs (AMD EPYC).", "HSE06+SOC single point with band energies (4 atoms, 32 k-points, bands at 5 k-points): 2.7 min on 16 vCPUs (AMD EPYC).", "Together these used 52 vCPU-minutes."]}}